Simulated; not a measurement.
{"step": "cyclo[C(CH2CH3)CH2CH2CHCH]* → EtCpH* + H*", "abbreviations": {"EtCpH": "1-ethylcyclopentadiene, C7H10"}, "face": "IrAl(110)", "method": "r²SCAN+rVV10 single points in two plane-wave PAW programs, our DFT code and VASP 6.6.1 (at 600 eV, mostly on its GW or hard potentials, with real-space projectors and from a rough start in RPBE), on a saddle and the minima on its two sides, as rev-vdW-DF2 made them from a learned potential's path. They share the slab of 64 atoms, the k-mesh and the smearing. Both values are without spin, so that they can be compared. rev-vdW-DF2 found no moment at the saddle, though r²SCAN may have a lower, magnetic state. The minima needn't be the lowest states of the reactants and products, and a star marks what is adsorbed. This tests the programs, and says nothing of the functional's own error.", "bonded": {"before": "C to 1 Ir (×3)", "top": "C to 1 Ir (×3); C to 1 Al and 1 Ir; H to 1 Ir", "after": "C to 1 Ir (×3); C to 1 Al and 1 Ir; H to 1 Al and 1 Ir"}, "top_above_the_minimum_before_it_eV": {"our DFT code": 0.431, "VASP": 0.429, "difference": "0.002 eV, 0.5% of their mean size"}, "top_above_the_minimum_after_it_eV": {"our DFT code": 0.05, "VASP": 0.051, "difference": "0.001 eV, of values near zero"}, "run_times": ["r²SCAN+rVV10 single point on a slab in our DFT code, with a search for lower electronic states, 3 runs (82 atoms): 86 to 308 s each on 16 vCPUs (AMD EPYC, Intel Xeon)."]}